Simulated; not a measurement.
{"material": "P4mm BaTiO₃(100) on P-6m2 InSe(0001)", "family": "junctions of semiconductors and insulators", "design": {"substrate": "InSe P-6m2", "film": "BaTiO3", "fit": 1}, "method": "One abrupt interface between two stoichiometric slabs in vacuum, at 0 K, with the film strained to the substrate. Indices are on the axes of each space group's standard setting. Each crystal was relaxed beforehand in r²SCAN+rVV10 in VASP. The learned potential PET-MAD ranked its faces and endings, and with D3 chose the arrangement, and but for magnetic metals and some other magnets set the film's thinning and inner displacements and each slab's far face, which DFT holds as they are. r²SCAN+rVV10 in our DFT code (PAW, 480 eV, dipole correction) relaxed up to 6 Å on each side of the interface, and the same atoms of each slab alone, for up to three pairs of endings. The values are those of the pair with the highest work of separation less the cost of its two cuts, which is the potential's less what the bare slabs gain in DFT. Band edges are those of the unstrained bulk crystals in HSE06, plus any spin–orbit shift from r²SCAN in VASP, lined up by the atoms' potentials in each slab's middle, and followed to the interface along any field there.", "check_against_measurements": {"summary": "The valence offsets were compared with published measurements on 103 pairs, whatever face was measured, and the conduction offsets on 40, many of them derived from measured gaps. They were 0.91 and 0.93 eV off (root mean square). Half of the valence offsets were within 0.38 eV, but 19 missed by over 1 eV, and the worst by 3.9 eV. Sorted afterwards, those with a face that is said to be made neutral by a partly filled plane, or with a warning of a field, did no better than predicting no change, and those with a gap of over 6 eV were about 1.2 eV off. The work and the dipole are unchecked. About a fifth of the library was added after this comparison: most of its magnets, ordered alloys and semimetals, every crystal of over 24 atoms, and those with Pr, Nd or a noble gas.", "properties": {"valence offset": {"bar": "missed, with a mean error in a change of 0.92 eV, against a bar of 0.35 and 1.76 for predicting no change", "least_change_taken_as_resolved": "0.95 eV"}, "conduction offset": {"bar": "missed, with a mean error in a change of 0.70 eV, against a bar of 0.35 and 1.42 for predicting no change", "least_change_taken_as_resolved": "0.95 eV"}}}, "warnings": ["Nothing tests whether the two crystals would react, or whether this interface could be grown. Other faces, endings or oxygen contents can give very different values."], "substrate": {"formula": "InSe", "space_group": "P-6m2", "lattice_lengths_A": [4.026, 4.026, 16.891], "face": "(0001)", "cells_in_the_ending": 1, "outer_planes_before_relaxing": "Se, In at 1.3 Å", "hse06_gap_eV": 1.1, "r2scan_rvv10_gap_without_spin_orbit_coupling_eV": 0.79, "spin_orbit_coupling_included": true, "bare_ionisation_energy_eV": 5.66, "bare_electron_affinity_eV": 4.56}, "film": {"formula": "BaTiO3", "space_group": "P4mm", "lattice_lengths_A": [3.976, 3.976, 4.038], "face": "(100)", "cells_in_the_ending": 1, "outer_planes_before_relaxing": "TiO₂, BaO at 2.0 Å", "note": "The lattice lengths are the unstrained crystal's, and the bare levels the strained film's.", "hse06_gap_eV": 3.28, "r2scan_rvv10_gap_without_spin_orbit_coupling_eV": 2.21, "spin_orbit_coupling_included": true, "bare_ionisation_energy_eV": 7.34, "bare_electron_affinity_eV": 4.06}, "fit": "5 cells of BaTiO₃(100) on 6 of InSe(0001), with [010] along [11-20], in 84.2 Å² and 221 atoms; the film is strained by +3.6% and +1.2% in the plane and −1.3% along its normal", "values": {"valence_offset_eV": -1.53, "conduction_offset_eV": 0.66, "work_of_separation_J_per_m2": 0.34, "shortest_distance_across_A": 3.07, "interface_dipole_eV": 0.15, "alignment": "straddling (type I), with the lower conduction edge in InSe and the higher valence edge in InSe"}, "standard_errors": {}, "definitions": {"valence_offset_eV": "The film's valence edge less the substrate's.", "conduction_offset_eV": "The film's conduction edge less the substrate's.", "work_of_separation_J_per_m2": "The energy to part the interface into two relaxed slabs, with the film still strained.", "shortest_distance_across_A": "The shortest distance between an atom of the substrate and one of the film.", "interface_dipole_eV": "How far joining raises the film's levels against the substrate's, from where a common vacuum level puts them."}, "search": ["the learned potential PET-MAD, with D3's dispersion, relaxed 32 placings of 2 pairs of endings, and has a work of separation of 0.39 J/m² for this one", "InSe ends, before relaxing and in one cell of its face, in Se, In at 1.3 Å", "BaTiO₃ ends, before relaxing and in one cell of its face, in TiO₂, BaO at 2.0 Å"], "other_endings": ["in the same DFT with BaTiO₃ ending in BaO, TiO₂ at 2.0 Å, which ranks 0.03 J/m² behind: valence offset +0.67 eV, conduction offset +2.86 eV, dipole −1.02 eV and work of separation 0.30 J/m² (its joined cell's furthest atom, of Ba, moved 0.15 Å; less sure, for a field in a slab and charge in r²SCAN's own bands)"], "bonding": "shortest distance across 3.07 Å (Ti–Se, the film's atom first); contacts within 1.17 times their covalent radii and 0.7 Å of both atoms' shortest: Ti–Se 2.4 per nm² at 3.07–3.27 Å", "structure": {"cell_A": [[4.026, 0.0, 0.0], [0.0, 20.92, 0.0], [0.0, 0.0, 64.8]], "symbols": "Se In In Se Se In In Se Se In In Se Se In In Se Se In In Se Se In In Se Se In In Se Se In In Se Se In In Se Se In In Se Se In In Se Se In In Se Se In In Se Se In In Se Se In In Se Se In In Se Se In In Se Se In In Se Se In In Se Se In In Se Se In In Se Se In In Se Se In In Se Se In In Se Ba O Ti O O Ba O Ti O O Ba O Ti O O Ba O Ti O O Ba O Ti O O Ba O Ti O O Ba O Ti O O Ba O Ti O O Ba O Ti O O Ba O Ti O O Ba O Ti O O Ba O Ti O O Ba O Ti O O Ba O Ti O O Ba O Ti O O Ba O Ti O O Ba O Ti O O Ba O Ti O O Ba O Ti O O Ba O Ti O O Ba O Ti O O Ba O Ti O O Ba O Ti O O Ba O Ti O O Ba O Ti O O", "substrate_atoms": 96, "positions_from_the_learned_potential_A": [[0.0, 0.01, 6.83], [0.0, 2.33, 8.1], [0.0, 2.32, 10.89], [0.0, 0.0, 12.16], [2.01, 1.16, 15.28], [0.0, 0.0, 16.55], [0.0, 0.0, 19.34], [2.01, 1.16, 20.6], [0.0, 0.0, 23.73], [0.0, 2.32, 24.99], [0.0, 2.32, 27.78], [0.0, 0.0, 29.05], [2.01, 1.16, 32.17], [4.03, 20.92, 33.43], [3.99, 20.9, 36.2], [1.98, 1.1, 37.48], [2.02, 3.49, 6.83], [2.02, 5.82, 8.1], [2.01, 5.81, 10.89], [2.01, 3.49, 12.16], [0.0, 4.65, 15.28], [2.01, 3.49, 16.55], [2.01, 3.49, 19.34], [0.0, 4.65, 20.6], [2.01, 3.49, 23.73], [2.01, 5.81, 24.99], [2.01, 5.81, 27.78], [2.01, 3.49, 29.05], [0.0, 4.65, 32.17], [2.02, 3.48, 33.43], [2.08, 3.44, 36.22], [0.09, 4.6, 37.5], [0.0, 6.98, 6.83], [0.0, 9.3, 8.1], [0.0, 9.3, 10.89], [0.0, 6.97, 12.16], [2.01, 8.14, 15.28], [0.0, 6.97, 16.55], [0.0, 6.97, 19.34], [2.01, 8.14, 20.6], [0.0, 6.97, 23.73], [0.0, 9.3, 24.99], [0.0, 9.3, 27.78], [0.0, 6.97, 29.05], [2.01, 8.14, 32.17], [4.02, 6.97, 33.45], [3.98, 6.93, 36.26], [1.93, 8.14, 37.51], [2.02, 10.47, 6.83], [2.02, 12.79, 8.1], [2.01, 12.78, 10.89], [2.01, 10.46, 12.16], [0.0, 11.62, 15.28], [2.01, 10.46, 16.55], [2.01, 10.46, 19.34], [0.0, 11.62, 20.6], [2.01, 10.46, 23.73], [2.01, 12.78, 24.99], [2.01, 12.78, 27.78], [2.01, 10.46, 29.05], [0.0, 11.62, 32.17], [2.02, 10.46, 33.44], [2.08, 10.48, 36.25], [0.1, 11.68, 37.5], [0.0, 13.95, 6.83], [0.0, 16.28, 8.1], [0.0, 16.27, 10.89], [0.0, 13.95, 12.16], [2.01, 15.11, 15.28], [0.0, 13.95, 16.55], [0.0, 13.95, 19.34], [2.01, 15.11, 20.6], [0.0, 13.95, 23.73], [0.0, 16.27, 24.99], [0.0, 16.27, 27.78], [0.0, 13.95, 29.05], [2.01, 15.11, 32.17], [4.02, 13.95, 33.44], [4.01, 14.01, 36.23], [1.98, 15.19, 37.47], [2.02, 17.44, 6.83], [2.02, 19.76, 8.1], [2.01, 19.76, 10.89], [2.01, 17.43, 12.16], [0.0, 18.6, 15.28], [2.01, 17.43, 16.55], [2.01, 17.43, 19.34], [0.0, 18.6, 20.6], [2.01, 17.43, 23.73], [2.01, 19.76, 24.99], [2.01, 19.76, 27.78], [2.01, 17.43, 29.05], [0.0, 18.6, 32.17], [2.01, 17.44, 33.42], [1.96, 17.5, 36.19], [3.97, 18.61, 37.48], [3.24, 18.41, 57.9], [1.2, 16.51, 57.97], [1.24, 16.29, 56.11], [1.21, 14.43, 56.1], [3.21, 16.44, 56.08], [3.23, 18.44, 54.08], [1.21, 16.49, 54.09], [1.21, 16.27, 52.15], [1.21, 14.47, 52.15], [3.22, 16.46, 52.15], [3.23, 18.45, 50.19], [1.21, 16.49, 50.19], [1.21, 16.27, 48.22], [1.21, 14.47, 48.22], [3.22, 16.46, 48.22], [3.23, 18.45, 46.26], [1.21, 16.49, 46.26], [1.12, 16.29, 44.31], [1.21, 14.48, 44.31], [3.3, 16.46, 44.29], [3.25, 18.46, 42.21], [1.26, 16.47, 42.32], [1.13, 16.18, 40.46], [1.19, 14.42, 40.47], [3.35, 16.44, 40.33], [3.24, 14.23, 57.9], [1.2, 12.33, 57.97], [1.24, 12.1, 56.11], [1.21, 10.25, 56.1], [3.21, 12.25, 56.08], [3.23, 14.25, 54.08], [1.21, 12.31, 54.09], [1.21, 12.09, 52.15], [1.21, 10.29, 52.15], [3.22, 12.27, 52.15], [3.23, 14.26, 50.19], [1.21, 12.3, 50.19], [1.21, 12.09, 48.22], [1.21, 10.29, 48.22], [3.22, 12.27, 48.22], [3.23, 14.26, 46.26], [1.21, 12.3, 46.26], [1.12, 12.07, 44.32], [1.2, 10.27, 44.32], [3.26, 12.26, 44.32], [3.19, 14.24, 42.3], [1.19, 12.27, 42.37], [1.29, 12.07, 40.5], [1.21, 10.31, 40.42], [3.1, 12.29, 40.41], [3.24, 10.04, 57.9], [1.2, 8.14, 57.97], [1.24, 7.92, 56.11], [1.21, 6.07, 56.1], [3.21, 8.07, 56.08], [3.23, 10.07, 54.08], [1.21, 8.12, 54.09], [1.21, 7.91, 52.15], [1.21, 6.11, 52.15], [3.22, 8.09, 52.15], [3.23, 10.08, 50.19], [1.21, 8.12, 50.19], [1.21, 7.91, 48.22], [1.21, 6.11, 48.22], [3.22, 8.09, 48.22], [3.23, 10.08, 46.26], [1.21, 8.12, 46.26], [1.29, 7.91, 44.32], [1.21, 6.11, 44.32], [3.18, 8.09, 44.31], [3.23, 10.06, 42.26], [1.23, 8.11, 42.35], [1.12, 7.9, 40.46], [1.21, 6.13, 40.41], [3.34, 8.11, 40.37], [3.24, 5.86, 57.9], [1.2, 3.96, 57.97], [1.24, 3.73, 56.11], [1.21, 1.88, 56.1], [3.21, 3.88, 56.08], [3.23, 5.89, 54.08], [1.21, 3.94, 54.09], [1.21, 3.72, 52.15], [1.21, 1.92, 52.15], [3.22, 3.91, 52.15], [3.23, 5.89, 50.19], [1.21, 3.94, 50.19], [1.21, 3.72, 48.22], [1.21, 1.92, 48.22], [3.22, 3.91, 48.22], [3.23, 5.89, 46.26], [1.21, 3.94, 46.26], [1.3, 3.72, 44.32], [1.22, 1.92, 44.31], [3.16, 3.91, 44.31], [3.22, 5.93, 42.28], [1.15, 3.97, 42.38], [1.28, 3.79, 40.51], [1.17, 2.02, 40.44], [3.09, 3.97, 40.42], [3.24, 1.67, 57.9], [1.2, 20.7, 57.97], [1.24, 20.47, 56.11], [1.21, 18.62, 56.1], [3.21, 20.62, 56.08], [3.23, 1.7, 54.08], [1.21, 20.68, 54.09], [1.21, 20.46, 52.15], [1.21, 18.66, 52.15], [3.22, 20.64, 52.15], [3.23, 1.71, 50.19], [1.21, 20.67, 50.19], [1.21, 20.46, 48.22], [1.21, 18.66, 48.22], [3.22, 20.64, 48.22], [3.23, 1.71, 46.26], [1.21, 20.67, 46.26], [1.13, 20.46, 44.3], [1.23, 18.65, 44.29], [3.29, 20.64, 44.3], [3.26, 1.75, 42.26], [1.24, 20.7, 42.35], [1.35, 20.52, 40.48], [1.26, 18.76, 40.41], [3.19, 20.72, 40.37]], "relaxed_positions_A": [[0.0, 0.01, 6.83], [0.0, 2.33, 8.1], [0.0, 2.32, 10.89], [0.0, 0.0, 12.16], [2.01, 1.16, 15.28], [0.0, 0.0, 16.55], [0.0, 0.0, 19.34], [2.01, 1.16, 20.6], [0.0, 0.0, 23.73], [0.0, 2.32, 24.99], [0.0, 2.32, 27.78], [0.0, 0.0, 29.05], [2.01, 1.16, 32.17], [4.03, 20.92, 33.43], [4.01, 20.9, 36.2], [2.0, 1.12, 37.47], [2.02, 3.49, 6.83], [2.02, 5.82, 8.1], [2.01, 5.81, 10.89], [2.01, 3.49, 12.16], [0.0, 4.65, 15.28], [2.01, 3.49, 16.55], [2.01, 3.49, 19.34], [0.0, 4.65, 20.6], [2.01, 3.49, 23.73], [2.01, 5.81, 24.99], [2.01, 5.81, 27.78], [2.01, 3.49, 29.05], [0.0, 4.65, 32.17], [2.02, 3.48, 33.43], [2.06, 3.45, 36.22], [0.06, 4.61, 37.5], [0.0, 6.98, 6.83], [0.0, 9.3, 8.1], [0.0, 9.3, 10.89], [0.0, 6.97, 12.16], [2.01, 8.14, 15.28], [0.0, 6.97, 16.55], [0.0, 6.97, 19.34], [2.01, 8.14, 20.6], [0.0, 6.97, 23.73], [0.0, 9.3, 24.99], [0.0, 9.3, 27.78], [0.0, 6.97, 29.05], [2.01, 8.14, 32.17], [4.02, 6.97, 33.45], [3.99, 6.95, 36.26], [1.95, 8.15, 37.51], [2.02, 10.47, 6.83], [2.02, 12.79, 8.1], [2.01, 12.78, 10.89], [2.01, 10.46, 12.16], [0.0, 11.62, 15.28], [2.01, 10.46, 16.55], [2.01, 10.46, 19.34], [0.0, 11.62, 20.6], [2.01, 10.46, 23.73], [2.01, 12.78, 24.99], [2.01, 12.78, 27.78], [2.01, 10.46, 29.05], [0.0, 11.62, 32.17], [2.02, 10.46, 33.44], [2.06, 10.49, 36.24], [0.07, 11.68, 37.49], [0.0, 13.95, 6.83], [0.0, 16.28, 8.1], [0.0, 16.27, 10.89], [0.0, 13.95, 12.16], [2.01, 15.11, 15.28], [0.0, 13.95, 16.55], [0.0, 13.95, 19.34], [2.01, 15.11, 20.6], [0.0, 13.95, 23.73], [0.0, 16.27, 24.99], [0.0, 16.27, 27.78], [0.0, 13.95, 29.05], [2.01, 15.11, 32.17], [4.02, 13.96, 33.44], [4.03, 14.01, 36.22], [2.0, 15.18, 37.47], [2.02, 17.44, 6.83], [2.02, 19.76, 8.1], [2.01, 19.76, 10.89], [2.01, 17.43, 12.16], [0.0, 18.6, 15.28], [2.01, 17.43, 16.55], [2.01, 17.43, 19.34], [0.0, 18.6, 20.6], [2.01, 17.43, 23.73], [2.01, 19.76, 24.99], [2.01, 19.76, 27.78], [2.01, 17.43, 29.05], [0.0, 18.6, 32.17], [2.01, 17.44, 33.42], [1.98, 17.5, 36.19], [3.99, 18.6, 37.48], [3.24, 18.4, 57.9], [1.2, 16.5, 57.96], [1.24, 16.27, 56.1], [1.22, 14.42, 56.09], [3.21, 16.42, 56.07], [3.23, 18.42, 54.07], [1.21, 16.48, 54.09], [1.22, 16.26, 52.14], [1.21, 14.46, 52.14], [3.22, 16.44, 52.14], [3.23, 18.43, 50.18], [1.21, 16.47, 50.18], [1.22, 16.26, 48.22], [1.21, 14.46, 48.22], [3.22, 16.44, 48.22], [3.23, 18.43, 46.25], [1.21, 16.47, 46.25], [1.13, 16.28, 44.31], [1.22, 14.47, 44.3], [3.29, 16.45, 44.28], [3.25, 18.45, 42.19], [1.26, 16.46, 42.3], [1.13, 16.19, 40.47], [1.18, 14.42, 40.46], [3.34, 16.44, 40.31], [3.24, 14.21, 57.9], [1.2, 12.31, 57.96], [1.24, 12.09, 56.1], [1.22, 10.24, 56.09], [3.21, 12.24, 56.07], [3.23, 14.24, 54.07], [1.21, 12.29, 54.09], [1.22, 12.08, 52.14], [1.21, 10.28, 52.14], [3.22, 12.26, 52.14], [3.23, 14.25, 50.18], [1.21, 12.29, 50.18], [1.22, 12.08, 48.22], [1.21, 10.28, 48.22], [3.22, 12.26, 48.22], [3.23, 14.25, 46.25], [1.21, 12.29, 46.25], [1.12, 12.06, 44.32], [1.2, 10.26, 44.31], [3.26, 12.25, 44.31], [3.19, 14.24, 42.29], [1.19, 12.26, 42.36], [1.29, 12.08, 40.5], [1.21, 10.31, 40.4], [3.1, 12.3, 40.4], [3.24, 10.03, 57.9], [1.2, 8.13, 57.96], [1.24, 7.9, 56.1], [1.22, 6.05, 56.09], [3.21, 8.05, 56.07], [3.23, 10.06, 54.07], [1.21, 8.11, 54.09], [1.22, 7.89, 52.14], [1.21, 6.09, 52.14], [3.22, 8.08, 52.14], [3.23, 10.06, 50.18], [1.21, 8.11, 50.18], [1.22, 7.89, 48.22], [1.21, 6.09, 48.22], [3.22, 8.08, 48.22], [3.23, 10.06, 46.25], [1.21, 8.11, 46.25], [1.29, 7.9, 44.31], [1.2, 6.09, 44.31], [3.18, 8.08, 44.3], [3.23, 10.06, 42.25], [1.23, 8.1, 42.33], [1.12, 7.91, 40.46], [1.21, 6.13, 40.39], [3.34, 8.11, 40.36], [3.24, 5.84, 57.9], [1.2, 3.95, 57.96], [1.24, 3.72, 56.1], [1.22, 1.87, 56.09], [3.21, 3.87, 56.07], [3.23, 5.87, 54.07], [1.21, 3.93, 54.09], [1.22, 3.71, 52.14], [1.21, 1.91, 52.14], [3.22, 3.89, 52.14], [3.23, 5.88, 50.18], [1.21, 3.92, 50.18], [1.22, 3.71, 48.22], [1.21, 1.91, 48.22], [3.22, 3.89, 48.22], [3.23, 5.88, 46.25], [1.21, 3.92, 46.25], [1.3, 3.72, 44.32], [1.22, 1.91, 44.3], [3.17, 3.9, 44.3], [3.22, 5.92, 42.26], [1.15, 3.96, 42.36], [1.28, 3.77, 40.5], [1.17, 2.0, 40.42], [3.09, 3.96, 40.4], [3.24, 1.66, 57.9], [1.2, 20.68, 57.96], [1.24, 20.46, 56.1], [1.22, 18.6, 56.09], [3.21, 20.61, 56.07], [3.23, 1.69, 54.07], [1.21, 20.66, 54.09], [1.22, 20.44, 52.14], [1.21, 18.64, 52.14], [3.22, 20.63, 52.14], [3.23, 1.7, 50.18], [1.21, 20.66, 50.18], [1.22, 20.44, 48.22], [1.21, 18.64, 48.22], [3.22, 20.63, 48.22], [3.23, 1.7, 46.25], [1.21, 20.66, 46.25], [1.13, 20.44, 44.31], [1.23, 18.63, 44.28], [3.29, 20.62, 44.29], [3.25, 1.74, 42.25], [1.24, 20.69, 42.34], [1.34, 20.52, 40.48], [1.25, 18.75, 40.39], [3.18, 20.72, 40.35]], "largest_force_eV_per_A": 0.063}, "notes_on_the_results": {"warnings": ["In the slab of BaTiO₃, the elements' potentials have shifted from the bulk's by amounts that differ by 0.39 eV, and their mean places its edges."]}, "run_times": ["structure search with the learned potential PET-MAD and D3 (221 atoms): 471 s on 16 vCPUs (AMD EPYC).", "r²SCAN+rVV10 potentials and edges of a bulk crystal in our DFT code, 2 runs (5 to 8 atoms): 7 s each on 16 vCPUs (AMD EPYC, Intel Xeon).", "HSE06 band edges of a bulk crystal in our DFT code, 2 runs (5 to 8 atoms): 10 to 14 s each on 16 vCPUs (AMD EPYC, Intel Xeon).", "r²SCAN+rVV10 relaxation of a slab in our DFT code, 5 runs (96 to 221 atoms): 124 to 3,522 s each on 16 vCPUs (AMD EPYC, Intel Xeon).", "r²SCAN+rVV10 single point of a slab in our DFT code, 2 runs (221 atoms): 493 to 937 s each on 60 vCPUs (AMD EPYC).", "r²SCAN+rVV10 single point of a slab in our DFT code, 3 runs (96 to 125 atoms): 94 to 198 s each on 16 vCPUs (AMD EPYC)."]}